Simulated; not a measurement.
{"film": "amorphous In–Ga oxide (In:Ga = 1:5)", "defect": "one H in an oxygen vacancy", "series": "Single H atoms in oxygen vacancies in amorphous In–Ga oxide (In:Ga = 1:5), from site to site", "method": "Plane-wave PAW DFT in our DFT code, at the one k-point (¼, ¼, ¼) and at the film's own fixed lattice. r²SCAN found the structures, with the middle of a smooth cutoff at 330 eV in the searches and then at 540 eV. HSE06, DD-PBE0 and HISS are single points at those structures, at 510 eV. DD-PBE0 has 1/ε∞ = 0.298 of exact exchange, by the film's calculated ε∞, and HISS is a double range-separated hybrid. An even number of electrons was relaxed without spin, and then tested for a lower magnetic state in r²SCAN, but in the hybrids only at saddles with a narrow gap. \"HSE06, relaxed\" is no single point, but has each structure converged again in HSE06. At each charge DFT relaxed starting structures about the site, and for a full shell that stayed there a learned potential proposed more. The lowest form at the site was taken, which needn't be the lowest in the cell. Where hops were searched, it then settled, step by step, into any lower minimum that it reaches with its electrons kept, either over less than 0.2 eV or, if that minimum is no hop away, by a way no higher than its lowest hop. Values are for the settled form unless they say otherwise. Only forms with the H on metal were searched, and a hydroxyl beside trapped electrons may lie lower. Further electrons count as the defect's if a metal within 4.2 Å of the H has a good share of them, so their trap may be a new bond beside it. Some starts at −1 moved metals or an O by 1 to 3 Å to make room for one, and how fast such a form arises is unknown. The learned potential followed up only the first round of those starts, and only where that gave a new or lower form. A hop moves an O or H by over 1.5 Å to another site, or changes what an H is bonded to. It keeps any trapped electrons at every minimum and saddle on its way, and in r²SCAN has a barrier back of at least 0.15 eV. Its barrier is r²SCAN's highest saddle over the start, with no zero-point energy or correction for images. Where it has several, those within 0.1 eV of that one were tested too, and some lower ones, as where its prefactor is large. Its rate adds the waiting time over any of them that lengthens the wait by a quarter or more in some method. An untested one may still be the slowest. A rate is along that one way, and counts no time in any minimum but the start. A hop's end may fall further. A single hop may be undone, so these aren't the activation energies of diffusion. Climbing-image nudged elastic bands (NEBs) ran towards the likeliest neighbouring minima. A saddle was sought at each hump, and any that converged was relaxed down both sides, until saddles, or NEBs with no hump, joined the two ends, or a few rounds had run. The lowest hops found are given, with each sort of end in turn. Rates are from harmonic transition-state theory with quantum modes and no thermal expansion, times Skodje and Truhlar's tunnelling factor for a parabolic barrier. A prefactor is one saddle's rate divided by exp(−barrier/kT), so it includes the zero-point energy, which the barrier leaves out. Every method's rate has r²SCAN's prefactor, in which any other mode within 15 cm⁻¹ of zero counts as 15. The modes are the whole cell's, at the lower cutoff. Structures and charges are r²SCAN's. In, Ga and Zn count as bonded to O within 2.65, 2.35 and 2.5 Å, and to H within 2.45, 2.2 and 2.25. A bond to O is broken or made if it passes that by 0.15 Å on both sides. Coordinates are in Å from the O, the vacant site, the H or the middle of two H.", "film's_making": "The film is modelled by 8 cubic, periodic and stoichiometric cells of 180 atoms, with no surface and no hydrogen of their own. A learned potential cooled each from a melt, at 10 K/ps from 1,900 to 700 K, at no pressure. r²SCAN relaxed the cells to zero pressure, though a cube keeps a shear stress of about 1 GPa, and aged them: it put a vacancy (neutral, and +2) or a proton at each O, or a hydride beside each metal atom, relaxed, undid that and relaxed again, and kept any form that was over 0.04 eV lower with no O–O or metal–metal bond. A wider search can still find lower ones. A sputtered or ALD film isn't made so, and its structure may differ.", "known_errors": "At 34 sites r²SCAN's search was repeated with twice the effort and another seed. Of their 50 lowest barriers, 37 stayed within 0.05 eV. The rest moved by a median of 24%, and three several-fold, mostly as the defect began in another form. At the full cutoff and with opposite finite differences, 12 hops' r²SCAN prefactors moved by 0.08 of a decade (root mean square; 20%), but the harmonic approximation itself wasn't tested. Converged again in cells eight times as large, in r²SCAN at the lower cutoff, 61 barriers moved by 0.10 eV (root mean square; 12% of their mean), and most where the defect rearranges the film widely. Nine more had saddles whose filled level lay over r²SCAN's conduction edge or within 0.3 eV of it, and at least four of those ionised. Even with their electrons kept at the defect, the nine fell by 25% on average (17% in HSE06 at those structures), and two by over 75%. At the same structures, 31 r²SCAN barriers differed in VASP by 0.05 eV (root mean square; 6%). Against the RPA at the same structures, 36 barriers of defects with H were on average 12% lower in r²SCAN, and 7 to 8% in HSE06 and DD-PBE0, while HISS's scattered by 12%. For 24 of bare vacancies, the root mean square difference was 5% in HSE06 and DD-PBE0, 10% in r²SCAN and 14% in HISS.", "lab_check": "We found no measured barrier or rate that is known to be this defect's, so these values are unchecked. Models of films' anneals and transistors' drift that were built on like calculations have missed their tests against measurements.", "cell": {"atoms": "In12 Ga60 O108", "side_Å": 12.96, "film's_density_g/cm³": 5.5}, "site": "cell 5, site 128 (InGa2), an O that was chosen at random, apart from its cell's others", "charges": [{"charge": "+1", "start": {"vacant_O_site_in_the_perfect_film": {"its_metals_(and_how_many_O_each_has)": "Ga at 1.82 Å (4 O), Ga at 1.94 Å (5 O), In at 2.08 Å (6 O)", "Bader_charge_e": -1.31, "electron's_potential_energy_over_the_mean_at_O_eV": 0.19}, "hydrogen_is": "H on metal", "hydrogen": [{"nearest_O_Å": 2.54, "its_metals": "Ga at 1.61 Å (3 O), In at 1.97 Å (5 O)", "Bader_charge_e": -0.46}]}, "search": "36 relaxations at neighbouring places, 22 NEBs and 21 saddles", "hops": [{"hop": "from H on metal to a hydroxyl", "saddles_on_the_way": 1, "H_moves_Å": [3.16], "film's_change": {"furthest_move": "In by 1.22 Å", "move_over_0.5_Å": "1 In and 1 O", "bonds_broken": "2 In–O", "bonds_made": "1 In–O"}, "saddle": {"its_unstable_mode_moves_most": "H", "hydrogen": [{"nearest_O_Å": 1.442, "next_O_Å": 2.42, "between_those_O_Å": 2.87, "nearest_O's_metals": "Ga at 1.92 Å (5 O), Ga at 2.01 Å (5 O), In at 2.34 Å (5 O)", "its_metals": "Ga at 1.79 Å (3 O), In at 2.09 Å (4 O)", "Bader_charge_e": -0.06}], "atoms_within_3.5_Å_of_the_moving_H_xyz": "H 0.00 0.00 0.00; O -0.38 0.95 1.02; Ga 1.46 -0.61 -0.84; In -1.55 -1.39 -0.15; O 2.32 0.05 0.70; O -1.99 -0.01 -1.68; In 1.09 -0.05 2.53; O 1.21 0.23 -2.53; O -0.47 -2.62 1.17; Ga -0.63 0.36 -2.90; Ga -2.17 1.32 1.61; O -2.69 -0.49 1.31; Ga 0.32 2.82 1.12; O 1.24 3.03 -0.42; O 1.64 1.97 2.35", "imaginary_wavenumber_cm⁻¹": 1208}, "end": {"hydrogen_is": "a hydroxyl", "hydrogen": [{"nearest_O_Å": 0.971, "next_O_Å": 2.09, "between_those_O_Å": 2.76, "nearest_O's_metals": "Ga at 1.99 Å (5 O), Ga at 2.00 Å (5 O), In at 2.53 Å (5 O)", "Bader_charge_e": 0.59}], "trapped_electrons": {"of_the_highest_filled_level": "Ga with 3 O has 24% (and gains 0.66 e), In with 5 O has 17% (and gains 0.48 e)", "closest_of_those_metals": "Ga–In at 2.70 Å, against 3.54 in the perfect film"}}, "end_over_the_start_eV": {"r²SCAN": -0.07, "HSE06": -0.14, "DD-PBE0": -0.1, "HISS": 0.03, "HSE06, relaxed": -0.16}, "barrier_eV": {"r²SCAN": 1.22, "HSE06": 1.23, "DD-PBE0": 1.29, "HISS": 1.44, "HSE06, relaxed": 1.23}, "barrier's_range_across_methods": {"eV": 0.22, "percent_of_their_mean": 17}, "zero-point_change_eV": -0.07, "rates": {"100 °C": {"prefactor_THz": 90.0, "log10_of_the_rate_per_second": {"r²SCAN": -2.5, "HSE06": -2.7, "DD-PBE0": -3.5, "HISS": -5.5, "HSE06, relaxed": -2.7}, "range_in_decades": 3.0, "H's_rate_over_D's": 3.7}, "250 °C": {"prefactor_THz": 31.0, "log10_of_the_rate_per_second": {"r²SCAN": 1.8, "HSE06": 1.6, "DD-PBE0": 1.1, "HISS": -0.3, "HSE06, relaxed": 1.6}, "range_in_decades": 2.1, "H's_rate_over_D's": 2.2}, "400 °C": {"prefactor_THz": 21.0, "log10_of_the_rate_per_second": {"r²SCAN": 4.2, "HSE06": 4.1, "DD-PBE0": 3.7, "HISS": 2.6, "HSE06, relaxed": 4.1}, "range_in_decades": 1.6, "H's_rate_over_D's": 1.8}}}, {"hop": "from H on metal to a hydroxyl", "saddles_on_the_way": 1, "H_moves_Å": [1.37], "film's_change": {"furthest_move": "In by 0.43 Å", "bonds_broken": "1 In–O"}, "saddle": {"its_unstable_mode_moves_most": "H", "hydrogen": [{"nearest_O_Å": 1.312, "next_O_Å": 2.54, "between_those_O_Å": 2.98, "nearest_O's_metals": "Ga at 1.91 Å (4 O), Ga at 1.91 Å (4 O), In at 2.30 Å (6 O)", "its_metals": "Ga at 1.91 Å (3 O), In at 2.36 Å (4 O)", "Bader_charge_e": 0.11}], "atoms_within_3.5_Å_of_the_moving_H_xyz": "H 0.00 0.00 0.00; O 0.24 -1.27 -0.20; Ga 1.05 1.58 0.17; In -1.66 1.27 1.12; Ga 2.04 -1.18 0.42; O -0.90 -0.26 2.36; Ga -0.13 -1.50 -2.07; O 2.53 0.47 -0.18; In -1.39 -2.03 1.22; O -1.88 -1.04 -2.13; O 0.79 2.57 -1.42; O 2.01 -0.76 2.20; O -3.06 -0.92 0.48; O 0.86 -0.42 -3.16; O 1.75 2.29 1.73; O -2.37 2.36 -0.55; Ga -1.06 2.70 -1.82", "imaginary_wavenumber_cm⁻¹": 1225}, "end": {"hydrogen_is": "a hydroxyl", "hydrogen": [{"nearest_O_Å": 1.004, "next_O_Å": 2.61, "between_those_O_Å": 3.02, "nearest_O's_metals": "Ga at 1.96 Å (4 O), Ga at 1.96 Å (4 O), In at 2.41 Å (6 O)", "Bader_charge_e": 0.52}], "trapped_electrons": {"of_the_highest_filled_level": "Ga with 3 O has 19% (and gains 0.70 e), In with 4 O has 13% (and gains 0.43 e)", "closest_of_those_metals": "Ga–In at 2.73 Å, against 3.54 in the perfect film"}}, "end_over_the_start_eV": {"r²SCAN": 0.93, "HSE06": 0.82, "DD-PBE0": 0.85, "HISS": 0.97, "HSE06, relaxed": 0.81}, "barrier_eV": {"r²SCAN": 1.23, "HSE06": 1.25, "DD-PBE0": 1.3, "HISS": 1.46, "HSE06, relaxed": 1.24}, "barrier's_range_across_methods": {"eV": 0.23, "percent_of_their_mean": 18}, "zero-point_change_eV": -0.07, "rates": {"100 °C": {"prefactor_THz": 83.0, "log10_of_the_rate_per_second": {"r²SCAN": -2.7, "HSE06": -2.9, "DD-PBE0": -3.7, "HISS": -5.9, "HSE06, relaxed": -2.9}, "range_in_decades": 3.1, "H's_rate_over_D's": 3.5}, "250 °C": {"prefactor_THz": 30.0, "log10_of_the_rate_per_second": {"r²SCAN": 1.6, "HSE06": 1.5, "DD-PBE0": 0.9, "HISS": -0.6, "HSE06, relaxed": 1.5}, "range_in_decades": 2.2, "H's_rate_over_D's": 2.2}, "400 °C": {"prefactor_THz": 20.0, "log10_of_the_rate_per_second": {"r²SCAN": 4.1, "HSE06": 4.0, "DD-PBE0": 3.6, "HISS": 2.3, "HSE06, relaxed": 4.0}, "range_in_decades": 1.7, "H's_rate_over_D's": 1.8}}}, {"hop": "H moves among the metals", "saddles_on_the_way": 1, "H_moves_Å": [3.83], "film's_change": {"furthest_move": "Ga by 0.86 Å", "move_over_0.5_Å": "1 Ga and 1 O"}, "saddle": {"its_unstable_mode_moves_most": "H", "hydrogen": [{"nearest_O_Å": 2.312, "its_metals": "Ga at 1.57 Å (3 O)", "Bader_charge_e": -0.37}], "atoms_within_3.5_Å_of_the_moving_H_xyz": "H 0.00 0.00 0.00; Ga 0.94 -1.26 -0.07; O 0.26 2.21 0.63; O 0.24 -1.39 -1.87; Ga -0.30 2.16 -1.12; O 1.36 -1.16 1.73; O -1.38 -0.03 2.11; Ga -1.51 -0.79 -1.99; O -1.59 1.09 -1.98; Ga -0.63 1.76 2.14; O -2.81 -1.11 -0.67; O 1.51 2.37 -1.65; O 3.02 1.35 0.65; Ga 2.38 0.88 2.31; O 2.03 -2.77 -0.33; O 0.73 0.89 3.31", "imaginary_wavenumber_cm⁻¹": 250}, "end": {"hydrogen_is": "H on metal", "hydrogen": [{"nearest_O_Å": 2.174, "its_metals": "Ga at 1.53 Å (3 O)", "Bader_charge_e": -0.38}]}, "end_over_the_start_eV": {"r²SCAN": 0.86, "HSE06": 0.86, "DD-PBE0": 0.86, "HISS": 0.88, "HSE06, relaxed": 0.85}, "barrier_eV": {"r²SCAN": 1.99, "HSE06": 1.99, "DD-PBE0": 2.01, "HISS": 2.11, "HSE06, relaxed": 1.99}, "barrier's_range_across_methods": {"eV": 0.12, "percent_of_their_mean": 6}, "zero-point_change_eV": -0.02, "rates": {"100 °C": {"prefactor_THz": 17.0, "log10_of_the_rate_per_second": {"r²SCAN": -13.7, "HSE06": -13.6, "DD-PBE0": -14.0, "HISS": -15.2, "HSE06, relaxed": -13.6}, "range_in_decades": 1.6, "H's_rate_over_D's": 1.3}, "250 °C": {"prefactor_THz": 16.0, "log10_of_the_rate_per_second": {"r²SCAN": -6.0, "HSE06": -6.0, "DD-PBE0": -6.2, "HISS": -7.1, "HSE06, relaxed": -5.9}, "range_in_decades": 1.2, "H's_rate_over_D's": 1.2}, "400 °C": {"prefactor_THz": 16.0, "log10_of_the_rate_per_second": {"r²SCAN": -1.7, "HSE06": -1.7, "DD-PBE0": -1.9, "HISS": -2.6, "HSE06, relaxed": -1.7}, "range_in_decades": 0.9, "H's_rate_over_D's": 1.2}}}]}], "note_on_the_runs": "A run of rough relaxations has up to four, with the time of all and the steps of the longest.", "run_times": ["rough r²SCAN relaxations of a search, in our DFT code, 9 runs (180 atoms): 447 to 3,828 s each on 4 vCPUs (AMD EPYC, Intel Xeon).", "rough r²SCAN bands, with their saddles and descents, in our DFT code, 15 runs (180 atoms): 308 to 3,952 s each on 8 vCPUs (AMD EPYC, Intel Xeon).", "rough r²SCAN bands, with their saddles and descents, in our DFT code, 7 runs (180 atoms): 461 to 2,698 s each on 4 vCPUs (AMD EPYC, Intel Xeon).", "r²SCAN saddle search and single point, in our DFT code, 3 runs (180 atoms): 450 to 506 s each on 8 vCPUs (Intel Xeon).", "single points in HSE06, DD-PBE0, HISS, with the search for lower states, in our DFT code, 5 runs (180 atoms): 40 to 58 s each on one H100.", "HSE06 saddle search and single point, in our DFT code, 3 runs (180 atoms): 33 to 35 s each on one H100.", "r²SCAN relaxation and single point, in our DFT code, 3 runs (180 atoms): 384 to 432 s each on 8 vCPUs (Intel Xeon).", "HSE06 relaxation and single point, in our DFT code, 2 runs (180 atoms): 27 to 53 s each on one H100.", "the whole cell's rough r²SCAN force constants, by finite differences, in our DFT code, 4 runs (180 atoms): 199 to 266 s each on one H100.", "single points in HSE06, DD-PBE0, HISS, with the search for lower states, in our DFT code (180 atoms): 2,155 s on 16 vCPUs (Intel Xeon).", "HSE06 relaxation and single point, in our DFT code (180 atoms): 962 s on 16 vCPUs (AMD EPYC)."]}